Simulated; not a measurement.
{"material": "Ia-3 In₂O₃(110) on C2/c LiTa₃O₈(110)", "family": "junctions of semiconductors and insulators", "design": {"substrate": "LiTa3O8", "film": "In2O3", "fit": 1}, "method": "One abrupt interface between two stoichiometric slabs in vacuum, at 0 K, with the film strained to the substrate. Indices are on the axes of each space group's standard setting. Each crystal was relaxed beforehand in r²SCAN+rVV10 in VASP. The learned potential PET-MAD ranked its faces and endings, and with D3 chose the arrangement, and but for magnetic metals and some other magnets set the film's thinning and inner displacements and each slab's far face, which DFT holds as they are. r²SCAN+rVV10 in our DFT code (PAW, 480 eV, dipole correction) relaxed up to 6 Å on each side of the interface, and the same atoms of each slab alone, for up to three pairs of endings. The values are those of the pair with the highest work of separation less the cost of its two cuts, which is the potential's less what the bare slabs gain in DFT. Band edges are those of the unstrained bulk crystals in HSE06, plus any spin–orbit shift from r²SCAN in VASP, lined up by the atoms' potentials in each slab's middle, and followed to the interface along any field there.", "check_against_measurements": {"summary": "The valence offsets were compared with published measurements on 103 pairs, whatever face was measured, and the conduction offsets on 40, many of them derived from measured gaps. They were 0.91 and 0.93 eV off (root mean square). Half of the valence offsets were within 0.38 eV, but 19 missed by over 1 eV, and the worst by 3.9 eV. Sorted afterwards, those with a face that is said to be made neutral by a partly filled plane, or with a warning of a field, did no better than predicting no change, and those with a gap of over 6 eV were about 1.2 eV off. The work and the dipole are unchecked. About a fifth of the library was added after this comparison: most of its magnets, ordered alloys and semimetals, every crystal of over 24 atoms, and those with Pr, Nd or a noble gas.", "properties": {"valence offset": {"bar": "missed, with a mean error in a change of 0.92 eV, against a bar of 0.35 and 1.76 for predicting no change", "least_change_taken_as_resolved": "0.95 eV"}, "conduction offset": {"bar": "missed, with a mean error in a change of 0.70 eV, against a bar of 0.35 and 1.42 for predicting no change", "least_change_taken_as_resolved": "0.95 eV"}}}, "warnings": ["Only those faces of In₂O₃ that have small cells were tried, so it may have one of lower energy.", "Nothing tests how far the two crystals would react in time, or whether this interface could be grown. Other faces, endings or oxygen contents can give very different values."], "caution": "Some of these results are doubtful; see the notes after them.", "substrate": {"formula": "LiTa3O8", "space_group": "C2/c", "lattice_lengths_A": [9.385, 11.5, 5.027], "face": "(110)", "cells_in_the_ending": 1, "outer_planes_before_relaxing": "O, O at 1.3 Å, LiTaO at 1.8 Å, O at 2.1 Å (the cut goes through a plane of O₂, and leaves it partly filled, with O)", "on_the_relaxed_bare_face": "each element's outermost atom lies at a depth of 0.0 Å for O, 1.6 Å for Ta and 2.2 Å for Li", "hse06_gap_eV": 4.91, "r2scan_rvv10_gap_without_spin_orbit_coupling_eV": 3.9, "spin_orbit_coupling_included": true, "bare_ionisation_energy_eV": 9.98, "bare_electron_affinity_eV": 5.07}, "film": {"formula": "In2O3", "space_group": "Ia-3", "lattice_lengths_A": [10.15, 10.15, 10.15], "face": "(110)", "cells_in_the_ending": 1, "outer_planes_before_relaxing": "InO₃, In₃O₂ at 0.4 Å, O at 0.6 Å, In₃O₃ at 2.0 Å", "on_the_relaxed_bare_face": "each element's outermost atom lies at a depth of 0.0 Å for O and 0.3 Å for In", "note": "The lattice lengths are the unstrained crystal's, and the bare levels the strained film's.", "hse06_gap_eV": 2.6, "r2scan_rvv10_gap_without_spin_orbit_coupling_eV": 1.61, "spin_orbit_coupling_included": true, "bare_ionisation_energy_eV": 7.1, "bare_electron_affinity_eV": 4.49}, "fit": "1 cell of In₂O₃(110) on 2 of LiTa₃O₈(110), with [1-11] along [1-12], in 74.6 Å² and 264 atoms; the film is strained by +3.4% and −1.0% in the plane and −1.0% along its normal", "values": {"valence_offset_eV": 0.05, "conduction_offset_eV": -2.26, "work_of_separation_J_per_m2": 2.11, "shortest_distance_across_A": 1.95, "interface_dipole_eV": -2.83, "alignment": "between types I and II, as the two valence edges are nearly level"}, "standard_errors": {}, "definitions": {"valence_offset_eV": "The film's valence edge less the substrate's.", "conduction_offset_eV": "The film's conduction edge less the substrate's.", "work_of_separation_J_per_m2": "The energy to part the interface into two relaxed slabs, with the film still strained.", "shortest_distance_across_A": "The shortest distance between an atom of the substrate and one of the film.", "interface_dipole_eV": "How far joining raises the film's levels against the substrate's, from where a common vacuum level puts them."}, "search": ["the learned potential PET-MAD, with D3's dispersion, relaxed 64 placings of 4 pairs of endings, and has a work of separation of 2.03 J/m² for this one", "LiTa₃O₈ ends, before relaxing and in one cell of its face, in O, O at 1.3 Å, LiTaO at 1.8 Å, O at 2.1 Å (the cut goes through a plane of O₂, and leaves it partly filled, with O)", "In₂O₃ ends, before relaxing and in one cell of its face, in InO₃, In₃O₂ at 0.4 Å, O at 0.6 Å, In₃O₃ at 2.0 Å"], "other_endings": ["in the same DFT with LiTa₃O₈ ending in Li, O at 0.6 Å, O at 1.8 Å, TaO at 2.4 Å (the cut goes through a plane of O₂, and leaves it partly filled, with O), which ranks 1.12 J/m² behind: valence offset +1.19 eV, conduction offset −1.11 eV, dipole +0.67 eV and work of separation 0.99 J/m², with a bare ionisation energy of 7.63 eV for LiTa₃O₈ and O–Li nearest across (its joined cell's furthest atom, of Li, moved 0.40 Å; less sure, for the start of a reaction or of mixing)", "in the same DFT with LiTa₃O₈ ending in Li, O at 0.6 Å, O at 1.8 Å, TaO at 2.4 Å (the cut goes through a plane of O₂, and leaves it partly filled, with O) and In₂O₃ ending in In₃O₃, InO₃ at 0.4 Å, InO₃ at 1.8 Å, In₃O₂ at 2.1 Å, which ranks 1.13 J/m² behind: valence offset +1.30 eV, conduction offset −1.00 eV, dipole +0.73 eV and work of separation 0.98 J/m², with a bare ionisation energy of 7.63 eV for LiTa₃O₈, a bare ionisation energy of 7.05 eV for In₂O₃ and O–Li nearest across (its joined cell's furthest atom, of O, moved 0.36 Å)"], "bonding": "shortest distance across 1.95 Å (O–Ta, the film's atom first); contacts within 1.17 times their covalent radii and 0.7 Å of both atoms' shortest: O–Ta 4.0 per nm² at 1.95–2.10 Å, O–Li 4.0 per nm² at 1.97–2.14 Å, In–O 8.0 per nm² at 2.05–2.32 Å", "structure": {"cell_A": [[4.964, 7.421, 0.0], [-5.09, 7.421, 0.0], [0.0, 0.0, 57.6]], "symbols": "O O Ta Li O O O O Ta Ta O O O O Ta Ta O O O O Li Ta O O O O Ta Li O O O O Ta Ta O O O O Ta Ta O O O O Li Ta O O O O Ta Li O O O O Ta Ta O O O O Ta Ta O O O O Li Ta O O O O Ta Li O O O O Ta Ta O O O O Ta Ta O O O O Li Ta O O O O Ta Li O O O O Ta Ta O O O O Ta Ta O O O O Li Ta O O O O Ta Li O O O O Ta Ta O O O O Ta Ta O O O O Li Ta O O In O O O In In O O O In O O In O In In O In O O In O O O In In O O O In O O In O In In O In O O In O O O In In O O O In O O In O In In O In O O In O O O In In O O O In O O In O In In O In O O In O O O In In O O O In O O In O In In O In O O In O O O In In O O O In O O In O In In O In O O", "substrate_atoms": 144, "positions_from_the_learned_potential_A": [[-3.54, 7.63, 7.22], [-0.71, 9.05, 8.56], [-4.1, 8.06, 8.78], [0.86, 4.19, 9.47], [-3.27, 9.89, 9.21], [-0.05, 6.38, 9.3], [-2.47, 7.52, 9.99], [-1.08, 11.49, 10.0], [-1.63, 9.66, 10.11], [3.55, 5.95, 10.45], [0.06, 1.33, 11.08], [1.81, 5.09, 11.02], [-2.47, 9.67, 11.9], [-0.7, 13.51, 12.1], [-4.04, 8.92, 12.7], [1.06, 5.08, 12.83], [0.29, 3.4, 12.89], [1.88, 7.15, 12.92], [-0.62, 8.32, 13.7], [2.64, 4.85, 13.77], [-1.51, 10.45, 14.03], [3.54, 6.64, 14.07], [0.13, 5.74, 14.5], [-3.26, 9.41, 14.59], [2.82, 6.89, 15.77], [-0.57, 10.56, 15.87], [1.11, 2.25, 16.3], [1.07, 5.86, 16.34], [2.01, 4.03, 16.59], [0.24, 0.57, 16.67], [-2.31, 9.14, 17.4], [-0.75, 12.93, 17.47], [-1.46, 11.21, 17.56], [3.58, 7.39, 17.58], [0.27, 2.82, 18.3], [1.96, 6.61, 18.36], [-2.34, 11.19, 19.27], [-0.58, 7.56, 19.33], [1.13, 2.99, 20.05], [1.09, 6.59, 20.08], [0.37, 4.86, 20.17], [-3.1, 8.66, 20.24], [-0.56, 9.8, 20.97], [2.7, 6.34, 21.04], [-1.45, 11.94, 21.3], [-1.43, 8.13, 21.34], [0.19, 7.23, 21.77], [1.89, 3.48, 21.86], [-2.15, 8.38, 23.04], [-0.51, 12.05, 23.14], [1.18, 3.74, 23.57], [1.13, 7.35, 23.61], [2.07, 5.52, 23.86], [0.3, 2.06, 23.94], [-2.25, 10.62, 24.66], [4.39, 7.01, 24.72], [-1.4, 12.71, 24.84], [-1.38, 8.9, 24.89], [0.37, 4.39, 25.55], [-2.97, 8.05, 25.69], [2.86, 5.27, 26.55], [-0.53, 9.1, 26.62], [1.17, 4.65, 27.37], [-3.96, 8.23, 27.32], [0.58, 6.48, 27.66], [-3.04, 10.17, 27.41], [-0.36, 11.43, 28.55], [-2.57, 8.12, 28.71], [3.81, 5.94, 28.81], [-1.71, 10.06, 28.87], [-0.02, 1.34, 28.93], [2.22, 4.57, 29.1], [1.49, 7.63, 7.22], [-0.64, 1.63, 8.56], [0.92, 8.06, 8.78], [0.8, 11.61, 9.47], [1.76, 9.89, 9.21], [-0.11, 13.8, 9.3], [2.56, 7.52, 9.99], [-1.02, 4.07, 10.0], [3.4, 9.66, 10.11], [-1.48, 5.95, 10.45], [-0.01, 8.75, 11.08], [-3.21, 5.09, 11.02], [2.56, 9.67, 11.9], [-0.64, 6.09, 12.1], [0.98, 8.92, 12.7], [0.99, 12.5, 12.83], [0.23, 10.82, 12.89], [-3.15, 7.15, 12.92], [-0.56, 0.89, 13.7], [-2.39, 4.85, 13.77], [-1.45, 3.03, 14.03], [-1.49, 6.64, 14.07], [0.06, 13.17, 14.5], [1.77, 9.41, 14.59], [-2.21, 6.89, 15.77], [-0.51, 3.14, 15.87], [1.05, 9.67, 16.3], [-3.96, 5.86, 16.34], [1.94, 11.45, 16.59], [0.18, 7.99, 16.67], [2.72, 9.14, 17.4], [-0.68, 5.51, 17.47], [-1.4, 3.79, 17.56], [-1.45, 7.39, 17.58], [0.21, 10.24, 18.3], [-3.07, 6.61, 18.36], [-2.27, 3.77, 19.27], [4.44, 7.56, 19.33], [1.07, 10.41, 20.05], [-3.94, 6.59, 20.08], [0.3, 12.29, 20.17], [1.93, 8.66, 20.24], [-0.49, 2.38, 20.97], [-2.32, 6.34, 21.04], [-1.38, 4.52, 21.3], [3.6, 8.13, 21.34], [-4.84, 7.23, 21.77], [1.83, 10.9, 21.86], [2.88, 8.38, 23.04], [-0.44, 4.63, 23.14], [1.11, 11.16, 23.57], [-3.9, 7.35, 23.61], [-2.96, 5.52, 23.86], [0.24, 9.48, 23.94], [-2.19, 3.2, 24.67], [-0.59, 7.03, 24.73], [-1.31, 5.32, 24.8], [3.63, 8.9, 24.87], [0.28, 11.74, 25.61], [2.05, 8.11, 25.82], [-2.21, 5.3, 26.47], [-0.42, 1.65, 26.5], [1.21, 12.03, 27.35], [1.08, 8.32, 27.44], [0.47, 13.84, 27.57], [1.95, 10.18, 27.51], [-0.39, 3.86, 28.08], [2.42, 8.21, 28.9], [-1.41, 6.44, 29.39], [-1.54, 2.65, 29.04], [-0.15, 8.9, 29.11], [-2.6, 4.72, 28.98], [3.41, 6.83, 50.13], [-2.16, 8.11, 50.28], [-2.9, 4.56, 50.38], [-0.26, 1.13, 50.23], [-1.65, 2.77, 50.07], [-1.84, 10.17, 50.11], [-0.23, 4.33, 50.09], [2.01, 8.36, 50.15], [2.72, 4.81, 50.17], [-1.43, 6.1, 49.94], [-0.22, 10.28, 48.82], [-0.32, 13.68, 48.66], [-3.88, 8.05, 48.76], [0.23, 6.6, 48.53], [1.08, 12.01, 48.49], [1.14, 4.61, 48.53], [-3.06, 10.03, 48.37], [1.06, 8.57, 48.25], [2.44, 10.31, 48.11], [-2.6, 6.35, 48.13], [-1.4, 10.43, 46.9], [-0.29, 4.33, 46.84], [0.24, 0.93, 46.86], [2.48, 4.91, 46.82], [3.98, 6.44, 46.66], [-1.01, 6.44, 46.69], [2.45, 7.95, 46.61], [0.13, 11.94, 46.54], [-0.33, 8.58, 46.56], [-1.32, 2.46, 46.45], [-2.56, 6.57, 45.24], [-2.51, 10.01, 45.17], [1.14, 4.34, 45.15], [2.04, 10.31, 44.98], [1.13, 8.3, 44.92], [-3.9, 8.3, 44.92], [0.21, 6.29, 44.86], [1.12, 12.26, 44.69], [-0.33, 14.02, 44.67], [-0.14, 2.61, 44.61], [-1.38, 6.71, 43.38], [2.57, 8.04, 43.29], [2.12, 4.64, 43.3], [-0.21, 8.63, 43.24], [-1.72, 10.16, 43.15], [-1.7, 2.75, 43.15], [-0.23, 11.69, 43.06], [-2.94, 8.25, 42.99], [-2.43, 4.86, 43.0], [3.65, 6.19, 42.92], [-0.15, 2.86, 41.68], [-0.26, 6.29, 41.62], [1.16, 8.05, 41.6], [0.15, 14.01, 41.43], [1.16, 4.59, 41.37], [1.1, 12.01, 41.37], [2.05, 10.01, 41.31], [-3.93, 8.56, 41.14], [-2.51, 10.32, 41.12], [2.47, 6.33, 41.06], [-1.33, 2.99, 39.82], [-0.34, 11.74, 39.74], [0.17, 8.36, 39.75], [-2.54, 4.92, 39.68], [-1.05, 6.45, 39.6], [4.02, 6.44, 39.59], [-2.56, 7.98, 39.5], [0.2, 4.54, 39.44], [-0.25, 1.14, 39.45], [-1.39, 9.89, 39.37], [2.46, 6.57, 38.13], [2.52, 10.01, 38.07], [1.07, 11.76, 38.04], [-2.98, 10.31, 37.88], [-3.9, 8.3, 37.82], [1.13, 8.3, 37.82], [0.15, 13.71, 37.76], [1.18, 4.84, 37.59], [-0.26, 6.6, 37.57], [-0.21, 10.03, 37.5], [3.65, 6.71, 36.27], [-2.45, 8.04, 36.19], [-2.91, 4.64, 36.2], [-0.14, 1.21, 36.13], [-1.66, 2.74, 36.04], [-1.76, 10.17, 36.04], [-0.16, 4.27, 35.95], [2.09, 8.25, 35.88], [2.6, 4.86, 35.9], [-1.38, 6.19, 35.81], [-0.23, 10.28, 34.6], [-0.35, 13.74, 34.46], [-3.88, 8.05, 34.47], [0.21, 6.62, 34.34], [1.07, 12.02, 34.31], [1.17, 4.61, 34.29], [-2.99, 10.0, 34.18], [1.08, 8.57, 34.06], [2.48, 10.32, 34.03], [-2.58, 6.33, 33.98], [-1.42, 10.37, 32.71], [-0.27, 4.38, 32.76], [0.27, 0.99, 32.52], [2.52, 4.83, 32.54], [3.96, 6.43, 32.44], [-1.02, 6.45, 32.5], [2.47, 7.98, 32.42], [0.16, 11.82, 32.39], [-0.35, 8.59, 32.37], [-1.29, 2.5, 32.37], [-2.58, 6.53, 31.1], [-2.42, 9.95, 30.67], [1.13, 4.5, 30.94], [2.12, 10.17, 30.66], [1.09, 8.27, 30.76], [-3.92, 8.08, 30.6], [0.24, 6.36, 30.72], [1.16, 12.26, 30.65], [-0.35, 13.79, 30.49], [-0.4, 3.12, 30.54]], "relaxed_positions_A": [[-3.54, 7.63, 7.22], [-0.71, 9.05, 8.56], [-4.1, 8.06, 8.78], [0.86, 4.19, 9.47], [-3.27, 9.89, 9.21], [-0.05, 6.38, 9.3], [-2.47, 7.52, 9.99], [-1.08, 11.49, 10.0], [-1.63, 9.66, 10.11], [3.55, 5.95, 10.45], [0.06, 1.33, 11.08], [1.81, 5.09, 11.02], [-2.47, 9.67, 11.9], [-0.7, 13.51, 12.1], [-4.04, 8.92, 12.7], [1.06, 5.08, 12.83], [0.29, 3.4, 12.89], [1.88, 7.15, 12.92], [-0.62, 8.32, 13.7], [2.64, 4.85, 13.77], [-1.51, 10.45, 14.03], [3.54, 6.64, 14.07], [0.13, 5.74, 14.5], [-3.26, 9.41, 14.59], [2.82, 6.89, 15.77], [-0.57, 10.56, 15.87], [1.11, 2.25, 16.3], [1.07, 5.86, 16.34], [2.01, 4.03, 16.59], [0.24, 0.57, 16.67], [-2.31, 9.14, 17.4], [-0.75, 12.93, 17.47], [-1.46, 11.21, 17.56], [3.58, 7.39, 17.58], [0.27, 2.82, 18.3], [1.96, 6.61, 18.36], [-2.34, 11.19, 19.27], [-0.58, 7.56, 19.33], [1.13, 2.99, 20.05], [1.09, 6.59, 20.08], [0.37, 4.86, 20.17], [-3.1, 8.66, 20.24], [-0.56, 9.8, 20.97], [2.7, 6.34, 21.04], [-1.45, 11.94, 21.3], [-1.43, 8.13, 21.34], [0.19, 7.23, 21.77], [1.89, 3.48, 21.86], [-2.15, 8.38, 23.04], [-0.51, 12.05, 23.14], [1.18, 3.74, 23.57], [1.13, 7.35, 23.61], [2.07, 5.52, 23.86], [0.3, 2.06, 23.94], [-2.25, 10.62, 24.66], [4.39, 7.0, 24.74], [-1.4, 12.7, 24.84], [-1.38, 8.89, 24.87], [0.37, 4.39, 25.56], [-2.97, 8.06, 25.69], [2.85, 5.27, 26.55], [-0.55, 9.11, 26.62], [1.16, 4.67, 27.36], [-3.97, 8.24, 27.31], [0.57, 6.49, 27.64], [-3.05, 10.18, 27.42], [-0.37, 11.44, 28.56], [-2.59, 8.13, 28.71], [3.79, 5.99, 28.8], [-1.73, 10.07, 28.87], [-0.02, 1.34, 28.94], [2.19, 4.58, 29.1], [1.49, 7.63, 7.22], [-0.64, 1.63, 8.56], [0.92, 8.06, 8.78], [0.8, 11.61, 9.47], [1.76, 9.89, 9.21], [-0.11, 13.8, 9.3], [2.56, 7.52, 9.99], [-1.02, 4.07, 10.0], [3.4, 9.66, 10.11], [-1.48, 5.95, 10.45], [-0.01, 8.75, 11.08], [-3.21, 5.09, 11.02], [2.56, 9.67, 11.9], [-0.64, 6.09, 12.1], [0.98, 8.92, 12.7], [0.99, 12.5, 12.83], [0.23, 10.82, 12.89], [-3.15, 7.15, 12.92], [-0.56, 0.89, 13.7], [-2.39, 4.85, 13.77], [-1.45, 3.03, 14.03], [-1.49, 6.64, 14.07], [0.06, 13.17, 14.5], [1.77, 9.41, 14.59], [-2.21, 6.89, 15.77], [-0.51, 3.14, 15.87], [1.05, 9.67, 16.3], [-3.96, 5.86, 16.34], [1.94, 11.45, 16.59], [0.18, 7.99, 16.67], [2.72, 9.14, 17.4], [-0.68, 5.51, 17.47], [-1.4, 3.79, 17.56], [-1.45, 7.39, 17.58], [0.21, 10.24, 18.3], [-3.07, 6.61, 18.36], [-2.27, 3.77, 19.27], [4.44, 7.56, 19.33], [1.07, 10.41, 20.05], [-3.94, 6.59, 20.08], [0.3, 12.29, 20.17], [1.93, 8.66, 20.24], [-0.49, 2.38, 20.97], [-2.32, 6.34, 21.04], [-1.38, 4.52, 21.3], [3.6, 8.13, 21.34], [-4.84, 7.23, 21.77], [1.83, 10.9, 21.86], [2.88, 8.38, 23.04], [-0.44, 4.63, 23.14], [1.11, 11.16, 23.57], [-3.9, 7.35, 23.61], [-2.96, 5.52, 23.86], [0.24, 9.48, 23.94], [-2.19, 3.2, 24.67], [-0.59, 7.03, 24.74], [-1.31, 5.3, 24.79], [3.63, 8.89, 24.86], [0.28, 11.75, 25.62], [2.04, 8.12, 25.81], [-2.21, 5.3, 26.47], [-0.43, 1.65, 26.52], [1.21, 12.05, 27.34], [1.06, 8.33, 27.43], [0.46, 13.85, 27.56], [1.93, 10.19, 27.53], [-0.4, 3.86, 28.09], [2.42, 8.19, 28.88], [-1.44, 6.45, 29.38], [-1.54, 2.63, 29.02], [-0.15, 8.9, 29.11], [-2.62, 4.76, 28.98], [3.4, 6.83, 50.12], [-2.17, 8.11, 50.28], [-2.92, 4.56, 50.38], [-0.27, 1.13, 50.23], [-1.67, 2.77, 50.07], [-1.85, 10.17, 50.1], [-0.24, 4.33, 50.09], [2.0, 8.37, 50.14], [2.71, 4.81, 50.17], [-1.44, 6.1, 49.94], [-0.23, 10.29, 48.81], [-0.33, 13.69, 48.66], [-3.89, 8.05, 48.76], [0.22, 6.6, 48.53], [1.07, 12.01, 48.49], [1.13, 4.61, 48.52], [-3.07, 10.04, 48.37], [1.05, 8.57, 48.25], [2.43, 10.31, 48.1], [-2.61, 6.36, 48.13], [-1.41, 10.43, 46.9], [-0.3, 4.34, 46.83], [0.22, 0.93, 46.85], [2.47, 4.91, 46.81], [3.96, 6.45, 46.66], [-1.02, 6.44, 46.68], [2.44, 7.95, 46.6], [0.11, 11.95, 46.53], [-0.34, 8.58, 46.56], [-1.33, 2.46, 46.44], [-2.58, 6.58, 45.24], [-2.52, 10.01, 45.17], [1.12, 4.34, 45.15], [2.03, 10.31, 44.98], [1.12, 8.3, 44.92], [-3.91, 8.3, 44.92], [0.2, 6.3, 44.86], [1.11, 12.27, 44.69], [-0.34, 14.02, 44.67], [-0.16, 2.61, 44.61], [-1.39, 6.71, 43.37], [2.56, 8.04, 43.29], [2.11, 4.65, 43.3], [-0.22, 8.63, 43.23], [-1.73, 10.16, 43.14], [-1.71, 2.75, 43.14], [-0.24, 11.69, 43.05], [-2.95, 8.25, 42.99], [-2.44, 4.86, 43.0], [3.64, 6.19, 42.91], [-0.16, 2.86, 41.68], [-0.27, 6.29, 41.62], [1.14, 8.05, 41.6], [0.13, 14.02, 41.42], [1.15, 4.59, 41.37], [1.09, 12.01, 41.37], [2.04, 10.01, 41.31], [-3.94, 8.56, 41.14], [-2.53, 10.32, 41.12], [2.45, 6.33, 41.05], [-1.34, 2.99, 39.82], [-0.35, 11.74, 39.74], [0.16, 8.36, 39.75], [-2.55, 4.92, 39.68], [-1.06, 6.45, 39.59], [4.0, 6.44, 39.59], [-2.57, 7.98, 39.5], [0.19, 4.54, 39.43], [-0.27, 1.15, 39.44], [-1.4, 9.89, 39.36], [2.45, 6.58, 38.13], [2.51, 10.01, 38.06], [1.06, 11.76, 38.04], [-3.0, 10.31, 37.87], [-3.91, 8.3, 37.81], [1.12, 8.3, 37.81], [0.14, 13.72, 37.75], [1.17, 4.85, 37.59], [-0.28, 6.6, 37.56], [-0.22, 10.03, 37.5], [3.64, 6.71, 36.27], [-2.47, 8.04, 36.18], [-2.92, 4.65, 36.19], [-0.16, 1.21, 36.13], [-1.67, 2.74, 36.04], [-1.77, 10.17, 36.04], [-0.18, 4.27, 35.95], [2.08, 8.25, 35.88], [2.58, 4.86, 35.89], [-1.39, 6.19, 35.81], [-0.24, 10.28, 34.6], [-0.36, 13.74, 34.46], [-3.89, 8.05, 34.46], [0.2, 6.63, 34.34], [1.06, 12.02, 34.3], [1.16, 4.62, 34.28], [-3.0, 10.0, 34.19], [1.06, 8.57, 34.05], [2.47, 10.32, 34.03], [-2.6, 6.33, 33.98], [-1.44, 10.38, 32.71], [-0.29, 4.38, 32.77], [0.26, 0.99, 32.53], [2.5, 4.83, 32.54], [3.95, 6.43, 32.44], [-1.04, 6.45, 32.5], [2.46, 7.98, 32.43], [0.14, 11.82, 32.39], [-0.36, 8.6, 32.37], [-1.31, 2.51, 32.36], [-2.6, 6.53, 31.11], [-2.42, 9.96, 30.68], [1.11, 4.5, 30.93], [2.11, 10.18, 30.65], [1.09, 8.26, 30.75], [-3.93, 8.08, 30.6], [0.22, 6.36, 30.73], [1.13, 12.25, 30.63], [-0.37, 13.8, 30.49], [-0.41, 3.11, 30.55]], "largest_force_eV_per_A": 0.014}, "notes_on_the_results": {"warnings": ["LiTa₃O₈'s bare levels, and so the dipole, are those of its partly filled plane, and may be far from a real surface's. So may the line-up, where the crystals hardly bond.", "The joined cell has rearranged, moving an atom of O in LiTa₃O₈ by 2.7 Å, and another search could end elsewhere."]}, "run_times": ["structure search with the learned potential PET-MAD and D3 (264 atoms): 1,344 s on 16 vCPUs (AMD EPYC).", "r²SCAN+rVV10 potentials and edges of a bulk crystal in our DFT code, 2 runs (24 to 40 atoms): 10 to 42 s each on 16 vCPUs (AMD EPYC, Intel Xeon).", "HSE06 band edges of a bulk crystal in our DFT code, 2 runs (24 to 40 atoms): 12 to 15 s each on 60 vCPUs (AMD EPYC).", "r²SCAN+rVV10 relaxation of a slab in our DFT code, 7 runs (120 to 264 atoms): 128 to 1,095 s each on 16 vCPUs (Intel Xeon).", "r²SCAN+rVV10 single point of a slab in our DFT code, 3 runs (264 atoms): 324 to 445 s each on 60 vCPUs (Intel Xeon).", "r²SCAN+rVV10 single point of a slab in our DFT code, 4 runs (120 to 144 atoms): 107 to 392 s each on 16 vCPUs (AMD EPYC, Intel Xeon)."]}